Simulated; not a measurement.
{"formula": "HfNi6Al", "space_group": "P4/mmm", "property": "magnetic ground state among collinear orders", "method": {"name": "r²SCAN", "program": "dft", "known_error": "On metals of V to Ni other than oxides and halides in our tests, it told rightly whether a magnet has a net moment or is an antiferromagnet in 82 of 96, made strong magnets' net moments 14% too large on average, and gave moments to 13 of 22 that have no magnetic order. Its competing phases and elements may have used any of our builds. Put on one zero, their energies agreed within 0.13 meV per atom in nine of ten, but about one magnetic run in fifty ended in another state."}, "notes": ["The moments are spins alone, and a site's is that within a sphere whose radius is about 0.4 of its atom's shortest bond.", "A label such as Ni2 counts that element's sites, in the structure's order.", "The values with spin–orbit coupling rest on a further run, with no atom moved and the spins started along c. All the others leave it out.", "Moments that are too large can reverse the polarisation's sign, as they do in iron.", "In our tests r²SCAN made most magnetic metals' net moments too large, a few by over half. A weak moment can be several times too large, and even a large one may not be real."], "caution": "Some of these results are doubtful; see the notes after them.", "values": {"magnetic_order": "ferromagnetic", "kind_of_order_is_decided_in_this_method": true, "net_moment_μB_per_formula_unit": 0.56, "magnetisation_T": 0.069, "site_moments_μB": {"Ni2": 0.26, "Ni3": 0.11}, "spin_polarisation_at_fermi_level_percent": -77, "with_spin_orbit": {"sizes_of_spin_moments_μB": {"Ni": {"from": 0.03, "to": 0.27}}, "net_spin_moment_μB_per_formula_unit": 0.55}, "without_it_on_the_same_k_points": {"sizes_of_spin_moments_μB": {"Ni": {"from": 0.03, "to": 0.27}}, "net_spin_moment_μB_per_formula_unit": 0.55}, "list_of_orders": [{"order": "parallel spins", "energy_meV_per_magnetic_atom": 0}, {"order": "spins opposed in all of the Ni2–Ni2 pairs at 7.08 Å", "energy_meV_per_magnetic_atom": 4.6}, {"order": "no moments", "energy_meV_per_magnetic_atom": 9.9}]}, "structure": {"cell": {"a": 3.644, "c": 7.084}, "sites": [["Hf", "1a", 0, 0, 0], ["Ni", "1c", 0.5, 0.5, 0], ["Ni", "1d", 0.5, 0.5, 0.5], ["Ni", "4i", 0, 0.5, 0.2641], ["Al", "1b", 0, 0, 0.5]], "relaxed_in": "r²SCAN", "starting_structure": "a guess, made by putting other elements into another crystal's structure, and relaxing or resizing it with learned potentials"}, "ground_state": {"method": "r²SCAN", "program": "dft", "energy_above_hull_meV_per_atom": 7}, "notes_on_the_results": {"notes": ["By their coarse meshes of k-points, the list's energies can be several meV off.", "The polarisation is averaged over about 0.1 eV, and is negative since it favours the minority spin.", "DFT often gives a metal weak moments that the real one lacks, so this one's may not be real.", "This is the lowest state found from eight collinear starts. The list's distances and energies, per magnetic atom, are from rougher runs with fewer k-points, on the structure relaxed from parallel spins. With the full k-points, and relaxed only where that promised a gain, the best other state lies 4.6 meV per magnetic atom higher. The atoms that count as magnetic here are 1/6 of the Ni."]}}